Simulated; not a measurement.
{"what": "One Ar atom of 75 eV hits a monolayer of MoS₂, along the normal, as an ion from a plasma would", "aimed_at": "a point 0.1 Å from the highest atom, which is S", "series": "Other records change one of the energy, the projectile, the angle, the aim and the surface.", "method": "Born–Oppenheimer dynamics on r²SCAN forces from plane-wave PAW DFT in VASP, at a cutoff of 400 eV, with the PAW files S_GW, Mo_sv_GW and Ar_GW, the Γ point, Gaussian smearing of 0.08 eV and no dipole correction. Our script moved the atoms by velocity Verlet, with a varying time step. The slab was relaxed in r²SCAN, to forces of 0.01 eV/Å, and starts at rest, with no thermal or zero-point motion. The Ar arrives as a neutral atom with 75 eV far from the surface, and stands for an ion that has been neutralised on its way in. Atoms over 7.1 Å to the side of the first contact have a weak friction, which takes up what would have spread sideways, unless the projectile has touched them or they're off their sites. Spin-polarised states are tried as atoms come loose. They're also tried every 70 steps while a bond is broken. If a trial's state is lower, and the atom or group that gains the moment is loose, that gets the difference back as motion, having been pulled back by too high a state. Otherwise the difference is lost. Whatever comes clear of the slab is taken out of the cell, and its energy is corrected for the rest of its way by calculating it and the slab apart. The run ends 60 fs after the last atom had 1 eV or was on its way out, or at a limit of time or steps. It goes on for up to 510 fs after the hardest collision while a halogen, or a projectile heavier than He, is driven in and most of the energy is potential, since it may then rebound. If a bond has changed, or the slab has gained or lost an atom, it's then relaxed with its back held, which is a sudden quench.", "surface": "The sheet has the bulk crystal's lattice, and hangs free. For this impact it was repeated sideways, to 2.25 times the area. The cell is Mo₃₆S₇₂, over 314 Å², and 3.1 Å thick.", "known_errors": "This is one trajectory, and no yield or mean. The first collision changes smoothly with the aim and the energy, but what leaves and what damage stays can change wholly with a shift of a few tenths of an Å, as a real surface's vibrations would bring. The surface is undamaged, where one under a plasma is soon disordered. The electrons stay in their ground state, so an ion's neutralisation energy and any heating of the electrons are left out. Along the part of its path that lies no more than 1 Å outside the slab, Lindhard and Scharff's formula puts the projectile's loss to them at 0.3 eV (under 1% of its energy), which is only a rough guide for so slow an atom. The usual cells' sizes and frictions were tested with the learned potential NEP89 and a ZBL repulsion, on 780 impacts of Ar at 25 to 75 eV on 13 surfaces, against cells of about 800 to 1,500 atoms, which for the amorphous ones were wider but no deeper. The projectile's fate was the same in 97%, and the energy that it kept differed by a mean 0.4% of the impact's. Where either cell lost an atom off its top, both lost as many in about 70%. The counts of broken bonds differed by 28% of their mean. The sheet has no substrate, which would stiffen it, and could catch or send back what passes through. This sort of impact hasn't been checked against measurements.", "doubts": ["Some of these results are doubtful; see the notes after them."], "depths": "Depths count down from the host's top, which is the highest atom of its own elements in the slab at rest, outside any loose molecule, and are negative above that. Bonds are judged by distance.", "first_atoms_near_the_line_of_flight_in_r²SCAN": [{"atom": "S", "depth_Å": 0.0, "off_the_line_by_Å": 0.1, "bonded_to": "3 Mo", "its_shortest_bond_Å": 2.4, "Bader_charge_e": -0.65}, {"atom": "Mo", "depth_Å": 1.56, "off_the_line_by_Å": 1.73, "bonded_to": "6 S", "its_shortest_bond_Å": 2.4, "Bader_charge_e": 1.29}, {"atom": "Mo", "depth_Å": 1.56, "off_the_line_by_Å": 1.87, "bonded_to": "6 S", "its_shortest_bond_Å": 2.4, "Bader_charge_e": 1.29}, {"atom": "Mo", "depth_Å": 1.56, "off_the_line_by_Å": 1.9, "bonded_to": "6 S", "its_shortest_bond_Å": 2.4, "Bader_charge_e": 1.29}], "the_hardest_collision": {"about": "The step with the greatest force on the projectile, before anything had left. Its potential energy counts from the slab at rest and the projectile far away, and is a single point in each method on r²SCAN's structures.", "fs": 15.8, "depth_Å": -1.02, "nearest_atom": "S", "distance_Å": 1.23, "r²SCAN_force_eV_per_Å": 127.6, "the_projectile's_kinetic_energy_eV": 25.07, "potential_energy_eV": {"r²SCAN": 34.44, "r²SCAN+rVV10": 34.27, "PBEsol": 33.49, "RPBE": 34.96}, "the_methods'_spread": "1.47 eV, which is 2% of the impact's energy", "potential_energy_in_tests_eV": {"r²SCAN with more k-points": 34.57}}, "afterwards": {"about": "The slab was relaxed in r²SCAN to forces of 0.04 eV/Å, which can leave a few tenths of an eV of strain. The lasting energy is that of this slab, and of each atom or group that was taken out, relaxed and at rest, over the untouched slab's and the free projectile's. The other methods' are single points on r²SCAN's structures. One k-point couples the damage to its periodic images, so each method's value includes +0.01 eV, by which a shifted 2×2 mesh changes r²SCAN's on the same structures. Places are given less the layer's own drift and ripples.", "lasting_energy_eV (negative is downhill)": {"r²SCAN": 5.81, "r²SCAN+rVV10": 6.04, "PBEsol": 6.39, "RPBE": 5.08}, "methods_on_its_sign": "they agree", "starting_places_with_no_like_atom_within_1_Å": "1 S", "the_furthest_moves_of_over_1_Å": ["S from -0.09 -0.03 0.00 to -0.09 -0.03 -3.17"]}, "starting_structure": {"about": "36 atoms at and beneath the first contact, relaxed in r²SCAN. All places are in Cartesian Å, with x and y from the aim, and z from the host's top. The line of flight crosses x = y = 0 at z = 0.00.", "cell": [[-19.039, 0.0, 0.0], [-9.52, -16.488, 0.0], [0.0, 0.0, 17.1]], "r²SCAN_gap_on_these_k-points_eV": 1.78, "atoms": ["S -0.09 -0.03 0.00", "S 3.08 -0.03 0.00", "S 1.49 2.71 0.00", "S 1.49 -2.78 0.00", "S -1.68 2.71 0.00", "S -1.68 -2.78 0.00", "S -3.27 -0.03 0.00", "S 4.67 2.71 0.00", "S 4.67 -2.78 0.00", "S -0.09 5.46 0.00", "S -0.09 -5.53 0.00", "S -4.85 2.71 0.00", "S -4.85 -2.78 0.00", "S 6.25 -0.03 0.00", "S 3.08 5.46 0.00", "Mo 1.49 0.88 -1.56", "Mo -0.09 -1.87 -1.56", "Mo -1.68 0.88 -1.56", "Mo 3.08 -1.87 -1.56", "Mo -0.09 3.63 -1.56", "Mo -3.27 -1.87 -1.56", "Mo 4.67 0.88 -1.56", "Mo 3.08 3.63 -1.56", "Mo 1.49 -4.61 -1.56", "Mo -3.27 3.63 -1.56", "Mo -1.68 -4.61 -1.56", "Mo -4.85 0.88 -1.56", "S -0.09 -0.03 -3.11", "S 3.08 -0.03 -3.11", "S 1.49 2.71 -3.11", "S 1.49 -2.78 -3.11", "S -1.68 2.71 -3.11", "S -1.68 -2.78 -3.11", "S -3.27 -0.03 -3.11", "S 4.67 2.71 -3.11", "S 4.67 -2.78 -3.11"]}, "notes_on_the_results": {"doubts": ["The run reached its limit of time at 701 fs, so more might yet have happened."]}, "run_times": ["r²SCAN relaxation in VASP (108 atoms): 1,553 s on 32 vCPUs (AMD EPYC).", "single points of a free atom or molecule in VASP, in several spin states (r²SCAN), 2 runs (1 atoms): 32 to 58 s each on 16 vCPUs (AMD EPYC, Intel Xeon).", "a leg of a r²SCAN trajectory in VASP, 7 runs (109 atoms): 3,602 to 9,201 s each on 32 vCPUs (AMD EPYC, Intel Xeon).", "single points in VASP (r²SCAN, r²SCAN+rVV10, PBEsol, RPBE), 3 runs (107 to 109 atoms): 710 to 1,070 s each on 32 vCPUs (AMD EPYC, Intel Xeon).", "single points of a free atom or molecule in VASP, in several spin states (r²SCAN, r²SCAN+rVV10, PBEsol, RPBE), 2 runs (1 atoms): 54 to 68 s each on 16 vCPUs (AMD EPYC).", "r²SCAN relaxation in VASP, after an impact (107 atoms): 3,538 s on 32 vCPUs (Intel Xeon).", "single point in VASP (r²SCAN), 3 runs (107 to 109 atoms): 829 to 2,719 s each on 32 vCPUs (AMD EPYC).", "r²SCAN single point in VASP, with Bader's charges by critic2 (108 atoms): 309 s on 32 vCPUs (AMD EPYC)."]}